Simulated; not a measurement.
{"series": "Guests in Ta₄N₅, on the N site", "what_changes": "the guest", "about": "These values are gathered from the members' own records, and the series may have further members that aren't given here. A pair of members is compared in the methods that have both. The methods disagree on it if two put it in opposite orders, each by more than any stated margin, and it's otherwise too close to tell if one is within that margin. Signs are counted likewise. A percentage is null where the mean size is within the margin. Agreement between methods doesn't show that they're right.", "quantities": [{"quantity": "the solution energy from the guest's element, with the replaced atom going to its own pure element, in eV", "methods_and_checks": ["Calculated in the DFT code at 0 K, at r²SCAN's structures, which began from a learned potential's search. The other methods are single points. These solution energies haven't been checked against measurements."], "members": [{"member": "Be", "r²SCAN": 3.3, "PBEsol": 3.21, "RPBE": 2.73, "optB86b-vdW": 3.21}, {"member": "Al", "r²SCAN": 3.06, "PBEsol": 2.85, "RPBE": 2.61, "optB86b-vdW": 2.91}, {"member": "Si", "r²SCAN": 5.1, "PBEsol": 4.88, "RPBE": 4.31, "optB86b-vdW": 4.94}, {"member": "Mn", "r²SCAN": 2.97, "PBEsol": 3.23, "RPBE": 2.64, "optB86b-vdW": 3.19}, {"member": "Fe", "r²SCAN": 3.39, "PBEsol": 3.37, "RPBE": 2.87, "optB86b-vdW": 3.38}, {"member": "Co", "r²SCAN": 3.61, "PBEsol": 3.32, "RPBE": 2.79, "optB86b-vdW": 3.31}, {"member": "Ni", "r²SCAN": 3.25, "PBEsol": 3.11, "RPBE": 2.6, "optB86b-vdW": 3.12}, {"member": "Cu", "r²SCAN": 3.88, "PBEsol": 3.7, "RPBE": 3.26, "optB86b-vdW": 3.75}, {"member": "Zn", "r²SCAN": 4.22, "PBEsol": 4.02, "RPBE": 3.68, "optB86b-vdW": 4.09}, {"member": "Ga", "r²SCAN": 4.83, "PBEsol": 4.73, "RPBE": 4.36, "optB86b-vdW": 4.79}, {"member": "Ge", "r²SCAN": 5.67, "PBEsol": 5.42, "RPBE": 4.9, "optB86b-vdW": 5.44}, {"member": "Ru", "r²SCAN": 4.07, "PBEsol": 4.25, "RPBE": 3.5, "optB86b-vdW": 4.16}, {"member": "Rh", "r²SCAN": 3.3, "PBEsol": 3.4, "RPBE": 2.76, "optB86b-vdW": 3.36}, {"member": "Ag", "r²SCAN": 5.16, "PBEsol": 4.9, "RPBE": 4.54, "optB86b-vdW": 4.97}, {"member": "Cd", "r²SCAN": 5.75, "PBEsol": 5.49, "RPBE": 5.23, "optB86b-vdW": 5.57}, {"member": "In", "r²SCAN": 6.21, "PBEsol": 6.09, "RPBE": 5.83, "optB86b-vdW": 6.18}, {"member": "Sn", "r²SCAN": 7.11, "PBEsol": 6.93, "RPBE": 6.57, "optB86b-vdW": 7.01}, {"member": "Sb", "r²SCAN": 8.07, "PBEsol": 7.51, "RPBE": 7.09, "optB86b-vdW": 7.59}, {"member": "Os", "r²SCAN": 5.25, "PBEsol": 5.37, "RPBE": 4.6, "optB86b-vdW": 5.24}, {"member": "Ir", "r²SCAN": 4.19, "PBEsol": 4.29, "RPBE": 3.58, "optB86b-vdW": 4.2}, {"member": "Pt", "r²SCAN": 3.91, "PBEsol": 3.9, "RPBE": 3.3, "optB86b-vdW": 3.87}, {"member": "Au", "r²SCAN": 5.35, "PBEsol": 5.1, "RPBE": 4.66, "optB86b-vdW": 5.15}, {"member": "Bi", "r²SCAN": 9.29, "PBEsol": 8.69, "RPBE": 8.29, "optB86b-vdW": 8.74}], "agreement": {"margin": 0.05, "PBEsol against r²SCAN": {"on_each_member's_sign": {"agree": 23, "disagree": 0}, "on_each_pair's_order": {"agree": 237, "disagree": 5, "too_close_to_tell": 11}, "mean_difference": -0.138, "mean_absolute_difference_as_percent_of_the_mean_size": 4.2, "mean_absolute_difference_in_changes_between_members_as_percent_of_their_mean_size": 12.9}, "RPBE against r²SCAN": {"on_each_member's_sign": {"agree": 23, "disagree": 0}, "on_each_pair's_order": {"agree": 242, "disagree": 1, "too_close_to_tell": 10}, "mean_difference": -0.619, "mean_absolute_difference_as_percent_of_the_mean_size": 12.8, "mean_absolute_difference_in_changes_between_members_as_percent_of_their_mean_size": 10.2}, "optB86b-vdW against r²SCAN": {"on_each_member's_sign": {"agree": 23, "disagree": 0}, "on_each_pair's_order": {"agree": 238, "disagree": 5, "too_close_to_tell": 10}, "mean_difference": -0.12, "mean_absolute_difference_as_percent_of_the_mean_size": 3.2, "mean_absolute_difference_in_changes_between_members_as_percent_of_their_mean_size": 10.2}}}]}